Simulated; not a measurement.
{"formula": "BaCaMgSb2", "space_group": "Cmc2_1", "property": "Raman spectrum", "method": {"name": "harmonic modes at Γ, from force constants by displacements in r²SCAN+rVV10, and Born charges and Raman tensors by perturbation theory in r²SCAN, with Placzek's formula for a powder's areas at 532 nm and 300 K, off resonance", "program": "The DFT code, with our own scripts for the modes, their symmetries and their areas", "known_error": "In our tests on 40 insulators, half of 110 measured Raman lines were met within 1.4%, and nine in ten within 7%; the line of largest area was the one that is measured strongest in 8 of 10 crystals (whose spectra we took from memory), and no efficiency was set against a measured one."}, "notes": ["Strongest means of largest area. Widths aren't calculated, and a narrow line may stand taller.", "Only a few kinds of bond are examined in naming a mode's motion, so it may also stretch others.", "Stability away from Γ wasn't calculated.", "The values leave out spin–orbit coupling.", "The remaining notes are on the crystal's structure and ground state.", "Without spin–orbit coupling, a narrow gap in r²SCAN+rVV10 of a compound of Sb, Te, Hg or Tl can be too wide as well as too narrow."], "caution": "Some of these results are doubtful; see the notes after them.", "values": {"lines_allowed_by_symmetry": 27, "strongest_line_cm-1": 86, "strongest_line_percent_of_area": 16, "strongest_line_efficiency_1e-9_per_cm_per_sr": 940, "total_efficiency_1e-9_per_cm_per_sr": 5800, "lines": [{"frequency_cm-1": 58, "symmetry": "A1", "area_percent_of_strongest": 6, "kinetic_energy_and_motion": "Ba 65%, Sb 27%"}, {"frequency_cm-1": 61, "symmetry": "A2", "area_percent_of_strongest": 30, "kinetic_energy_and_motion": "Ba 75%, Sb 24%"}, {"frequency_cm-1": 62, "symmetry": "B2", "area_percent_of_strongest": 2, "kinetic_energy_and_motion": "Sb 58%, Ba 39%"}, {"frequency_cm-1": 62, "symmetry": "A1", "area_percent_of_strongest": 3, "kinetic_energy_and_motion": "Sb 58%, Ba 31%"}, {"frequency_cm-1": 76, "symmetry": "B1", "area_percent_of_strongest": 2, "kinetic_energy_and_motion": "Ba 62%, Sb 27%"}, {"frequency_cm-1": 80, "symmetry": "B2", "area_percent_of_strongest": 2, "kinetic_energy_and_motion": "Ba 60%, Sb 37%"}, {"frequency_cm-1": 83, "symmetry": "A1", "area_percent_of_strongest": 65, "kinetic_energy_and_motion": "Sb 83%"}, {"frequency_cm-1": 86, "symmetry": "A2", "area_percent_of_strongest": 100, "kinetic_energy_and_motion": "Sb 79%"}, {"frequency_cm-1": 95, "symmetry": "B1", "area_percent_of_strongest": 16, "kinetic_energy_and_motion": "Sb 86%"}, {"frequency_cm-1": 98, "symmetry": "A1", "area_percent_of_strongest": 46, "kinetic_energy_and_motion": "Ba 52%, Sb 40%"}, {"frequency_cm-1": 102, "symmetry": "B2", "area_percent_of_strongest": 8, "kinetic_energy_and_motion": "Sb 53%, Ba 46%"}, {"frequency_cm-1": 105, "symmetry": "A2", "area_percent_of_strongest": 17, "kinetic_energy_and_motion": "Sb 87%"}, {"frequency_cm-1": 109, "symmetry": "B2", "area_percent_of_strongest": 11, "kinetic_energy_and_motion": "Sb 78%, Ba 19%"}, {"frequency_cm-1": 114, "symmetry": "A1", "area_percent_of_strongest": 42, "kinetic_energy_and_motion": "Sb 83%"}, {"frequency_cm-1": 120, "symmetry": "B2", "area_percent_of_strongest": 28, "kinetic_energy_and_motion": "Sb 96%"}, {"frequency_cm-1": 143, "symmetry": "A1", "area_percent_of_strongest": 75, "kinetic_energy_and_motion": "Ca 64%, Sb 21%"}, {"frequency_cm-1": 154, "symmetry": "A2", "area_percent_of_strongest": 3, "kinetic_energy_and_motion": "Ca 99%"}, {"frequency_cm-1": 160, "symmetry": "A1", "area_percent_of_strongest": 41, "kinetic_energy_and_motion": "Ca 80%"}, {"frequency_cm-1": 167, "symmetry": "B2", "area_percent_of_strongest": 3, "kinetic_energy_and_motion": "Ca 62%, Mg 30%"}, {"frequency_cm-1": 171, "symmetry": "B1", "area_percent_of_strongest": 7, "kinetic_energy_and_motion": "Ca 75%, Sb 23%"}, {"frequency_cm-1": 173, "symmetry": "B2", "area_percent_of_strongest": 5, "kinetic_energy_and_motion": "Ca 52%, Mg 36%"}, {"frequency_cm-1": 183, "symmetry": "A1", "area_percent_of_strongest": 29, "kinetic_energy_and_motion": "Mg 75%; stretches Mg–Sb"}, {"frequency_cm-1": 231, "symmetry": "B2", "area_percent_of_strongest": "<1", "kinetic_energy_and_motion": "Ca 55%, Mg 43%; stretches Mg–Sb"}, {"frequency_cm-1": 249, "symmetry": "B2", "area_percent_of_strongest": 13, "kinetic_energy_and_motion": "Mg 76%, Ca 17%; stretches Mg–Sb"}, {"frequency_cm-1": 249, "symmetry": "A1", "area_percent_of_strongest": 50, "kinetic_energy_and_motion": "Mg 87%; stretches Mg–Sb"}, {"frequency_cm-1": 261, "symmetry": "A2", "area_percent_of_strongest": 10, "kinetic_energy_and_motion": "Mg 89%; stretches Mg–Sb"}, {"frequency_cm-1": 262, "symmetry": "B1", "area_percent_of_strongest": 1, "kinetic_energy_and_motion": "Mg 86%; stretches Mg–Sb"}], "optical_modes_by_where_symmetry_allows_them": {"Raman": "5A2", "Raman and infrared": "9A1 + 4B1 + 9B2"}, "mean_electronic_permittivity": 9.14}, "structure": {"cell": {"a": 4.768, "b": 18.712, "c": 7.408}, "sites": [["Ba", "4a", 0, 0.1978, 0], ["Ca", "4a", 0, 0.0208, 0.2875], ["Mg", "4a", 0, 0.4068, 0.117], ["Sb", "4a", 0, 0.1643, 0.5167], ["Sb", "4a", 0, 0.4425, 0.5036]], "relaxed_in": "r²SCAN+rVV10", "starting_structure": "a guess, made by putting other elements into another crystal's structure, and relaxing or resizing it with learned potentials"}, "ground_state": {"method": "r²SCAN+rVV10", "program": "dft", "energy_above_hull_meV_per_atom": 0, "magnetic_order": "none"}, "notes_on_the_results": {"notes": ["The line at 143 cm⁻¹ is 75% as strong as the strongest, so the calculation's error could make them change places.", "In the vibration at 86 cm⁻¹, with the largest move of an atom taken as 0.1 Å, the first-order changes of length include −0.02 to +0.02 Å for Mg–Sb (2.83 to 2.94 Å long, and changing most at 2.83), −0.04 to +0.04 Å for Ca–Sb (3.18 to 3.25 Å long, and changing most at 3.25) and −0.10 to +0.10 Å for Ba–Sb (3.52 to 3.88 Å long, and changing most at 3.52).", "For the three strongest lines, the sites with at least 15% of the kinetic energy are: Sb1 (68%) in the A2 line at 86 cm⁻¹; Ca (64%) and Sb1 (16%) in the A1 line at 143 cm⁻¹; Sb1 (54%) and Sb2 (29%) in the A1 line at 83 cm⁻¹. An element's sites are numbered in the structure's order.", "With a least direct gap of only 0.85 eV in r²SCAN+rVV10, the Raman strengths are rough, and in our test a gap of 1.2 eV gave ZnO the wrong strongest line. They grow fast as a gap narrows, so any error in the gap shows in them, and a laser of 2.33 eV that is near the real gap, or above it, gives other strengths, by resonance.", "Polar modes are given at their transverse frequencies, with only the Raman area that is scattered within about 15 cm⁻¹ of those. Their longitudinal and oblique waves scatter at other frequencies, up to 272 cm⁻¹, and are left out of the lines, the total and the shares."]}, "run_times": {"this_property": ["r²SCAN+rVV10 finite-difference Γ-point phonons with their ground state (10 atoms, 80 k-points): 1.7 min on 16 vCPUs (AMD EPYC).", "r²SCAN DFPT permittivity and Born charges with their ground state (10 atoms, 80 k-points, 270-point k-mesh for the density and further k-points of its own for the field's response): 1.8 min on 16 vCPUs (AMD EPYC).", "r²SCAN DFPT Raman tensors and χ⁽²⁾ with their ground state (10 atoms, 75 k-points, 700-point k-mesh for the density and further k-points of its own for the field's response): 10 min on 16 vCPUs (Intel Xeon).", "Together these used 3.7 vCPU-hours."]}}